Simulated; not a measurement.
{"property": "nucleation of a metal on a surface: a small cluster", "metal": "Co", "atoms": 2, "substrate": "bare Si₀.₅Ge₀.₅(100), with buckled dimers (p(2×2))", "series": ["Co clusters on bare Si₀.₅Ge₀.₅(100), with buckled dimers (p(2×2)), by the number of atoms", "Clusters of 2 atoms on bare Si₀.₅Ge₀.₅(100), with buckled dimers (p(2×2)), by the metal", "Clusters of 2 Co atoms, by the substrate"], "slab": "The slab was cut from the bulk crystal, with 7 atomic layers and an H-capped back. The lowest 2 layers and their H are held. Its cell has 72 atoms. The alloy is one random arrangement, with each layer half Ge and every dimer Si–Ge, whereas Ge gathers at a real face.", "method": "Plane-wave PAW DFT, with a dipole correction, a 2×2 k-mesh shifted off Γ and 0.03 eV of Gaussian smearing, from which the energies are extrapolated to none. r²SCAN+rVV10 (cutoff 510 eV) chose the structures. PBEsol (510 eV) and rev-vdW-DF2 (510 eV) relaxed those again wherever they give a value, with no wider search. All are on r²SCAN+rVV10's lattice. HSE06+D3(BJ) (510 eV) gives single points on r²SCAN+rVV10's structures. In the DFT code each final energy had a search for lower electronic states with collinear spins, which doesn't try every magnetic order. There is no spin–orbit, zero-point or thermal term, and no vibrations were calculated. The free atom is in each method's lowest state, which needn't be the real atom's.", "search": "The learned potentials PET-MAD-S v1.6.0 and PET-OMat-S v1.0.0 (with D3) and a third one relaxed 486 random, grown and altered starts, some of them as deep as the lone adatom, and any that split or came within 4.3 Å of its periodic image was dropped. r²SCAN+rVV10 at 450 eV on a 1×1 k-mesh shifted off Γ began to relax 14 of their low structures, and went on with 4, of which 1 had the full settings. A potential also chose some of the relaxations' steps, but every structure here ends on DFT's own forces (at most 0.06 eV/Å, or 0.08 in the other relaxed methods). The lone adatom was relaxed from a structure that another search had found.", "definitions": "On the learned potentials most of this metal's clusters break bonds of this surface, so flat and heaped ones aren't compared. The energies are of the lowest structure that was met by relaxing clusters onto the surface, and include any reaction, so the binding against free atoms is only a lower bound. A positive binding is a gain.", "known_errors": "This method missed our own marks against measurements. In r²SCAN+rVV10, dimers' binding on metals had a median error of 47% (0.09 eV; always guessing the measured median gives 34%), too strong in 6 of 14, with the right sign in 10 of 11 changes over 0.1 eV. Lone atoms' binding, nearly all on metals, had a median error of 26% (0.53 eV; always guessing the measured median gives 15%), too strong in 21 of 26, with the right sign in 48 of 62 changes over 0.1 eV. Whether the flat cluster of six is the lower gave the observed wetting in 50 of 59 pairs, and wrongly said 'wets' in 9 and 'does not wet' in 0, while guessing that metals alone are wetted gets 50. No nitride, silica or passivated face was among these. A search of twice the effort from another seed, on 5 random pairs of this sort, ended over 0.1 eV lower for 3 of 10 structures and as much higher for 1 (by at most 0.6 eV, or 4% of that one's binding against free atoms).", "doubts": ["Some of these results are doubtful; see the notes after them."], "energies_eV": {"binding per atom, against lone adatoms": {"r²SCAN+rVV10": -0.24, "PBEsol": -0.21, "rev-vdW-DF2": -0.22, "HSE06+D3(BJ)": -0.53}, "energy per atom over the bulk metal": {"r²SCAN+rVV10": 0.37, "PBEsol": -0.14, "rev-vdW-DF2": 0.15}, "binding per atom, against free atoms": {"r²SCAN+rVV10": 4.52, "PBEsol": 5.96, "rev-vdW-DF2": 5.02, "HSE06+D3(BJ)": 2.79}}, "agreement_on_the_sign": {"binding per atom, against lone adatoms": "all 4 methods agree"}, "structures_in_r²SCAN+rVV10": {"surface_cell_ang": [[11.07, 0.0], [0.0, 11.07]], "lowest": {"shape": "a line", "distances_between_neighbours_ang": [2.64], "each_atom's_nearest_in_the_slab_ang": ["Si 2.10, Si 2.15, Si 2.20, Si 2.27", "Si 2.29, Ge 2.31, Si 2.37, Ge 2.40, Si 2.43, Si 2.49"], "heights_over_the_clean_slab's_highest_atom_but_H_ang": [-0.95, -2.1], "slab_bonds_parted": {"Ge–Si": 1, "Si–Si": 1}, "largest_move_of_a_slab_atom_but_H_ang": 0.95, "bader_charge_e": -1.18, "atoms'_Hirshfeld_moments_muB": [0.0, 0.0], "moment_of_the_cell_muB": 0.0, "highest_filled_and_lowest_empty_level_on_the_mesh_from_the_vacuum_eV": [-4.86, -4.39], "binding_within_the_cluster_lifted_off_and_frozen_eV": 1.6, "binding_of_that_frozen_cluster_to_the_slab_eV": 7.45, "distance_to_its_periodic_image_ang": 9.6, "atoms_from_its_middle_ang": ["Co 0.86 0.82 0.57", "Co -0.86 -0.82 -0.57"], "nearest_slab_atoms_ang": ["Si 2.74 1.67 0.96", "Si 1.57 -0.93 -0.47", "Si -0.69 2.25 -0.08", "Si 0.67 0.93 -1.69", "Si -0.65 -0.55 -2.84", "Ge -2.41 -2.36 -1.31", "Si -3.12 -0.38 -0.02", "Ge -0.30 -3.05 0.13", "Ge 0.26 -1.15 1.86", "Si -1.49 0.54 1.42", "Ge 0.95 3.25 1.68"]}}, "states_in_HSE06+D3(BJ)": {"lowest": {"moment_of_the_cell_muB": 0.0, "highest_filled_and_lowest_empty_level_on_the_mesh_from_the_vacuum_eV": [-4.9, -4.17]}, "clean slab": {"band_edges_from_the_vacuum_on_a_2x2_mesh_through_Gamma_eV": [-5.41, -4.6]}}, "lone_adatom": {"binding_against_the_free_atom_eV": {"r²SCAN+rVV10": 4.76, "PBEsol": 6.17, "rev-vdW-DF2": 5.24, "HSE06+D3(BJ)": 3.32}, "in_r²SCAN+rVV10": {"each_atom's_nearest_in_the_slab_ang": ["Si 2.21, Si 2.29, Si 2.30, Si 2.33, Ge 2.40, Ge 2.47"], "heights_over_the_clean_slab's_highest_atom_but_H_ang": [-2.41], "largest_move_of_a_slab_atom_but_H_ang": 0.26, "bader_charge_e": -0.41, "atoms'_Hirshfeld_moments_muB": [0.7], "moment_of_the_cell_muB": 1.0, "highest_filled_and_lowest_empty_level_on_the_mesh_from_the_vacuum_eV": [-5.07, -4.63]}}, "free_atom's_unpaired_electrons": {"r²SCAN+rVV10": 3.0, "PBEsol": 3.0, "rev-vdW-DF2": 3.0, "HSE06+D3(BJ)": 3.0}, "bulk_metal_cohesive_energy_eV": {"r²SCAN+rVV10": 4.89, "PBEsol": 5.82, "rev-vdW-DF2": 5.17}, "fcc_Co_over_the_hcp_that_is_the_reference_eV": {"r²SCAN+rVV10": -0.04, "PBEsol": 0.02, "rev-vdW-DF2": 0.02}, "clean_slab_in_r²SCAN+rVV10": {"band_edges_from_the_vacuum_on_a_2x2_mesh_through_Gamma_eV": [-5.27, -4.82]}, "notes_on_the_results": {"doubts": ["The lone adatom lies 2.4 Å below the slab's highest atom but H, and so in the surface or a hollow of it.", "An atom of the lowest cluster lies 2.1 Å below the slab's highest atom but H, and so in the surface or a hollow of it.", "On the learned potentials, bonds of the slab parted under 78% of the clusters of four that were let down on it. Such structures are many, so a lower one may well have been missed, for the lone adatom too.", "The program questioned the state or energy of the lone adatom in HSE06+D3(BJ) (dispersion_reference_change), the lowest cluster in HSE06+D3(BJ) (dispersion_reference_change) and the clean slab in HSE06+D3(BJ) (dispersion_reference_change)."]}, "run_times": ["relaxations with a learned potential, and not DFT, 3 runs (73 to 74 atoms): 9 to 11 s each on one shared H100.", "search for a cluster's structures on the learned potential PET-MAD-S v1.6.0, 2 runs (73 to 74 atoms): 435 to 756 s each on 8 vCPUs (AMD EPYC).", "search for a cluster's structures on the learned potential PET-OMat-S v1.0.0, 2 runs (73 to 74 atoms): 212 to 580 s each on 8 vCPUs (AMD EPYC).", "r²SCAN+rVV10 points of a first look at a cluster, in the DFT code, 10 runs (73 to 74 atoms): 106 to 542 s each on 8 vCPUs (AMD EPYC, AMD EPYC 9755, Intel Xeon).", "r²SCAN+rVV10 points of a first look at a cluster (first steps chosen on PET-MAD-S v1.6.0, corrected to them), in the DFT code, 3 runs (73 to 74 atoms): 139 to 240 s each on 8 vCPUs (AMD EPYC, AMD EPYC 9755).", "r²SCAN+rVV10 points of a first look at a cluster (first steps chosen on PET-OMat-S v1.0.0, corrected to them), in the DFT code, 3 runs (73 to 74 atoms): 134 to 243 s each on 8 vCPUs (AMD EPYC 9755, Intel Xeon).", "r²SCAN+rVV10 points that relax a cluster (first steps chosen on PET-OMat-S v1.0.0, corrected to them), in the DFT code, 2 runs (73 to 74 atoms): 126 to 158 s each on 8 vCPUs (AMD EPYC 9755, Intel Xeon).", "r²SCAN+rVV10 points that relax a cluster (first steps chosen on PET-MAD-S v1.6.0, corrected to them), in the DFT code, 2 runs (73 to 74 atoms): 195 to 211 s each on 8 vCPUs (AMD EPYC, AMD EPYC 9755).", "r²SCAN+rVV10 points that relax a cluster, with the search for lower states (first steps chosen on PET-OMat-S v1.0.0, corrected to them), in the DFT code (74 atoms): 1,023 s on 16 vCPUs (Intel Xeon).", "search for a cluster's structures at the lone adatom's depth, on the learned potential PET-MAD-S v1.6.0, 2 runs (74 atoms): 51 to 56 s each on 16 vCPUs (AMD EPYC).", "search for a cluster's structures at the lone adatom's depth, on the learned potential PET-OMat-S v1.0.0, 2 runs (74 atoms): 51 to 54 s each on 16 vCPUs (AMD EPYC).", "r²SCAN+rVV10 points of a first look at a cluster (first steps chosen on PET-MAD-S v1.6.0, corrected to them), in the DFT code, 3 runs (74 atoms): 18 to 21 s each on one H100.", "r²SCAN+rVV10 points of a first look at a cluster (first steps chosen on PET-OMat-S v1.0.0, corrected to them), in the DFT code, 3 runs (74 atoms): 18 to 19 s each on one H100.", "r²SCAN+rVV10 points that relax a cluster (first steps chosen on PET-OMat-S v1.0.0, corrected to them), in the DFT code, 2 runs (74 atoms): 20 to 21 s each on one H100.", "PBEsol points that relax a cluster, with the search for lower states (first steps chosen on PET-OMat-S v1.0.0, corrected to them), in the DFT code (74 atoms): 218 s on 16 vCPUs (AMD EPYC).", "rev-vdW-DF2 points that relax a cluster, with the search for lower states (first steps chosen on PET-OMat-S v1.0.0, corrected to them), in the DFT code (74 atoms): 125 s on 16 vCPUs (AMD EPYC).", "HSE06+D3(BJ) single point of a cluster on its slab, with the search for lower states, in the DFT code, 3 runs (73 to 74 atoms): 42 to 75 s each on one H100.", "r²SCAN+rVV10 single points of a cluster lifted off its slab, with the search for lower states, in the DFT code (2 atoms): 595 s on 8 vCPUs (Intel Xeon).", "r²SCAN+rVV10 relaxation of a clean slab (72 atoms): 139 s on 16 vCPUs (AMD EPYC).", "test of whether clusters break a slab's bonds, on the learned potential PET-MAD-S v1.6.0 (76 atoms): 219 s on 4 vCPUs (AMD EPYC).", "test of whether clusters break a slab's bonds, on the learned potential PET-OMat-S v1.0.0 (76 atoms): 205 s on 4 vCPUs (AMD EPYC).", "drawing of a cluster's random starts, 5 runs (73 to 75 atoms): 2 to 4 s each on 4 vCPUs (Intel Xeon).", "r²SCAN+rVV10 points that relax a cluster, with the search for lower states (first steps chosen on PET-MAD-S v1.6.0, corrected to them), in the DFT code (73 atoms): 1,093 s on 16 vCPUs (Intel Xeon 6975P-C).", "PBEsol relaxation of a clean slab, 2 runs (72 atoms): 73 to 174 s each on 16 vCPUs (AMD EPYC, Intel Xeon 6975P-C).", "PBEsol points that relax a cluster, with the search for lower states (first steps chosen on PET-MAD-S v1.6.0, corrected to them), in the DFT code (73 atoms): 164 s on 16 vCPUs (AMD EPYC).", "rev-vdW-DF2 relaxation of a clean slab, 2 runs (72 atoms): 48 to 114 s each on 16 vCPUs (AMD EPYC).", "rev-vdW-DF2 points that relax a cluster, with the search for lower states (first steps chosen on PET-MAD-S v1.6.0, corrected to them), in the DFT code (73 atoms): 674 s on 16 vCPUs (Intel Xeon).", "r²SCAN+rVV10 points that relax a cluster, with the search for lower states, in the DFT code (73 atoms): 29 s on one H100.", "PBEsol points that relax a cluster, with the search for lower states, in the DFT code (73 atoms): 21 s on one H100.", "rev-vdW-DF2 points that relax a cluster, with the search for lower states, in the DFT code (73 atoms): 25 s on one H100.", "r²SCAN+rVV10 single point of a clean slab, with the search for lower states, in the DFT code (72 atoms): 345 s on 16 vCPUs (Intel Xeon).", "r²SCAN+rVV10 states of a free atom in the DFT code (1 atoms): 152 s on 8 vCPUs (AMD EPYC).", "r²SCAN+rVV10 relaxation of a bulk metal in the DFT code, 2 runs (1 to 2 atoms): 13 to 14 s each on 8 vCPUs (AMD EPYC).", "r²SCAN+rVV10 single point of a clean slab, for its band edges, in the DFT code (72 atoms): 17 s on 32 vCPUs (Intel Xeon).", "PBEsol single point of a clean slab, with the search for lower states, in the DFT code (72 atoms): 127 s on 16 vCPUs (Intel Xeon).", "PBEsol states of a free atom in the DFT code (1 atoms): 52 s on 8 vCPUs (AMD EPYC).", "PBEsol relaxation of a bulk metal in the DFT code, 2 runs (1 to 2 atoms): 7 to 13 s each on 8 vCPUs (AMD EPYC).", "rev-vdW-DF2 single point of a clean slab, with the search for lower states, in the DFT code (72 atoms): 107 s on 16 vCPUs (AMD EPYC).", "rev-vdW-DF2 states of a free atom in the DFT code (1 atoms): 67 s on 8 vCPUs (AMD EPYC).", "rev-vdW-DF2 relaxation of a bulk metal in the DFT code, 2 runs (1 to 2 atoms): 10 to 15 s each on 8 vCPUs (AMD EPYC).", "HSE06+D3(BJ) single point of a clean slab, with the search for lower states, in the DFT code (72 atoms): 817 s on 32 vCPUs (Intel Xeon).", "HSE06+D3(BJ) states of a free atom in the DFT code (1 atoms): 136 s on 8 vCPUs (AMD EPYC).", "HSE06+D3(BJ) single point of a clean slab, for its band edges, in the DFT code (72 atoms): 75 s on 32 vCPUs (Intel Xeon)."]}